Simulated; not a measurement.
{"material": "C2/c Lu₂SiO₅(20-1) on Pnnm CaBr₂(010)", "family": "junctions of semiconductors and insulators", "design": {"substrate": "CaBr2", "film": "Lu2SiO5", "fit": 1}, "method": "One abrupt interface between two stoichiometric slabs in vacuum, at 0 K, with the film strained to the substrate. Indices are on the axes of each space group's standard setting. Each crystal was relaxed beforehand in r²SCAN+rVV10 in VASP. The learned potential PET-MAD ranked its faces and endings, and with D3 chose the arrangement, and but for magnetic metals and some other magnets set the film's thinning and inner displacements and each slab's far face, which DFT holds as they are. r²SCAN+rVV10 in our DFT code (PAW, 480 eV, dipole correction) relaxed up to 6 Å on each side of the interface, and the same atoms of each slab alone, for up to three pairs of endings. The values are those of the pair with the highest work of separation less the cost of its two cuts, which is the potential's less what the bare slabs gain in DFT. Band edges are those of the unstrained bulk crystals in HSE06, plus any spin–orbit shift from r²SCAN in VASP, lined up by the atoms' potentials in each slab's middle, and followed to the interface along any field there.", "check_against_measurements": {"summary": "The valence offsets were compared with published measurements on 103 pairs, whatever face was measured, and the conduction offsets on 40, many of them derived from measured gaps. They were 0.91 and 0.93 eV off (root mean square). Half of the valence offsets were within 0.38 eV, but 19 missed by over 1 eV, and the worst by 3.9 eV. Sorted afterwards, those with a face that is said to be made neutral by a partly filled plane, or with a warning of a field, did no better than predicting no change, and those with a gap of over 6 eV were about 1.2 eV off. The work and the dipole are unchecked. About a fifth of the library was added after this comparison: most of its magnets, ordered alloys and semimetals, every crystal of over 24 atoms, and those with Pr, Nd or a noble gas.", "properties": {"valence offset": {"bar": "missed, with a mean error in a change of 0.92 eV, against a bar of 0.35 and 1.76 for predicting no change", "least_change_taken_as_resolved": "0.95 eV"}, "conduction offset": {"bar": "missed, with a mean error in a change of 0.70 eV, against a bar of 0.35 and 1.42 for predicting no change", "least_change_taken_as_resolved": "0.95 eV"}}}, "known_limit": "Where our DFT code holds a lanthanide's 4f shell in the core, it uses pslibrary's PAW files with an added f projector. That projector was set by agreement with VASP, so a repeat in VASP isn't wholly independent.", "warnings": ["The 4f electrons of Lu are held in the core, as for a trivalent atom, by pslibrary's PAW files with an added f projector that was set by agreement with VASP.", "Only those faces of Lu₂SiO₅ that have small cells were tried, so it may have one of lower energy.", "Nothing tests how far the two crystals would react in time, or whether this interface could be grown. Other faces, endings or oxygen contents can give very different values."], "caution": "Some of these results are doubtful; see the notes after them.", "substrate": {"formula": "CaBr2", "space_group": "Pnnm", "lattice_lengths_A": [6.596, 6.896, 4.333], "face": "(010)", "cells_in_the_ending": 1, "outer_planes_before_relaxing": "Br, Ca at 1.2 Å, Br at 2.4 Å", "on_the_relaxed_bare_face": "each element's outermost atom lies at a depth of 0.0 Å for Br and 1.3 Å for Ca", "hse06_gap_eV": 5.89, "r2scan_rvv10_gap_without_spin_orbit_coupling_eV": 5.06, "spin_orbit_coupling_included": true, "bare_ionisation_energy_eV": 8.04, "bare_electron_affinity_eV": 2.15}, "film": {"formula": "Lu2SiO5", "space_group": "C2/c", "lattice_lengths_A": [14.141, 6.564, 10.09], "face": "(20-1)", "cells_in_the_ending": 1, "outer_planes_before_relaxing": "O, LuO at 1.1 Å, LuSiO at 1.4 Å, O₂ at 1.6 Å", "on_the_relaxed_bare_face": "each element's outermost atom lies at a depth of 0.0 Å for O, 1.0 Å for Lu and 1.1 Å for Si", "note": "The lattice lengths are the unstrained crystal's, and the bare levels the strained film's.", "hse06_gap_eV": 6.52, "r2scan_rvv10_gap_without_spin_orbit_coupling_eV": 5.37, "spin_orbit_coupling_included": true, "bare_ionisation_energy_eV": 7.62, "bare_electron_affinity_eV": 1.11}, "fit": "2 cells of Lu₂SiO₅(20-1) on 4 of CaBr₂(010), with [010] along [100], in 114.3 Å² and 264 atoms; the film is strained by +0.5% and −0.6% in the plane and +0.1% along its normal", "values": {"valence_offset_eV": -1.0, "conduction_offset_eV": -0.37, "work_of_separation_J_per_m2": 1.01, "shortest_distance_across_A": 2.19, "interface_dipole_eV": -1.42, "alignment": "staggered (type II), with the lower conduction edge in Lu₂SiO₅ and the higher valence edge in CaBr₂"}, "standard_errors": {}, "definitions": {"valence_offset_eV": "The film's valence edge less the substrate's.", "conduction_offset_eV": "The film's conduction edge less the substrate's.", "work_of_separation_J_per_m2": "The energy to part the interface into two relaxed slabs, with the film still strained.", "shortest_distance_across_A": "The shortest distance between an atom of the substrate and one of the film.", "interface_dipole_eV": "How far joining raises the film's levels against the substrate's, from where a common vacuum level puts them."}, "search": ["the learned potential PET-MAD, with D3's dispersion, relaxed 32 placings, and has a work of separation of 0.97 J/m² for this one", "CaBr₂ ends, before relaxing and in one cell of its face, in Br, Ca at 1.2 Å, Br at 2.4 Å", "Lu₂SiO₅ ends, before relaxing and in one cell of its face, in O, LuO at 1.1 Å, LuSiO at 1.4 Å, O₂ at 1.6 Å"], "other_endings": [], "bonding": "shortest distance across 2.19 Å (O–Ca, the film's atom first); contacts within 1.17 times their covalent radii and 0.7 Å of both atoms' shortest: O–Ca 5.2 per nm² at 2.19–2.66 Å, Lu–Br 6.1 per nm² at 2.74–3.08 Å", "structure": {"cell_A": [[0.0, 6.596, 0.0], [-17.332, 0.0, 0.0], [0.0, 0.0, 56.0]], "symbols": "Br Ca Br Br Ca Br Br Ca Br Br Ca Br Br Ca Br Br Ca Br Br Ca Br Br Ca Br Br Ca Br Br Ca Br Br Ca Br Br Ca Br Br Ca Br Br Ca Br Br Ca Br Br Ca Br Br Ca Br Br Ca Br Br Ca Br Br Ca Br Br Ca Br Br Ca Br Br Ca Br Br Ca Br O O Lu O Si Lu O O O O Lu Si O Lu O O O O Lu O Si Lu O O O O Lu Si O Lu O O O O Lu O Si Lu O O O O Lu Si O Lu O O O O Lu O Si Lu O O O O Lu Si O Lu O O O O Lu O Si Lu O O O O Lu Si O Lu O O O O Lu O Si Lu O O O O Lu Si O Lu O O O O Lu O Si Lu O O O O Lu Si O Lu O O O O Lu O Si Lu O O O O Lu Si O Lu O O O O Lu O Si Lu O O O O Lu Si O Lu O O O O Lu O Si Lu O O O O Lu Si O Lu O O O O Lu O Si Lu O O O O Lu Si O Lu O O O O Lu O Si Lu O O O O Lu Si O Lu O O", "substrate_atoms": 72, "positions_from_the_learned_potential_A": [[-12.99, 4.56, 7.57], [-10.83, 3.35, 8.88], [-13.0, 1.6, 9.85], [-10.83, 4.98, 11.21], [-13.0, 6.59, 12.24], [-10.83, 1.49, 13.43], [-13.0, 4.78, 14.48], [-10.83, 3.3, 15.68], [-13.0, 1.81, 16.88], [-10.83, 5.11, 17.93], [-13.0, 0.0, 19.13], [-10.83, 1.49, 20.33], [-13.0, 4.78, 21.38], [-10.86, 3.31, 22.67], [-13.11, 1.61, 23.66], [-11.18, 5.26, 24.88], [-13.5, 0.17, 26.31], [-11.26, 1.99, 27.15], [-8.66, 4.56, 7.57], [-6.49, 3.35, 8.88], [-8.66, 1.6, 9.85], [-6.5, 4.98, 11.21], [-8.66, 6.59, 12.24], [-6.5, 1.49, 13.43], [-8.67, 4.78, 14.48], [-6.5, 3.3, 15.68], [-8.67, 1.81, 16.88], [-6.5, 5.11, 17.93], [-8.67, 0.0, 19.13], [-6.5, 1.49, 20.33], [-8.67, 4.78, 21.38], [-6.49, 3.28, 22.7], [-8.76, 1.71, 23.75], [-6.72, 4.77, 25.2], [-8.88, 6.5, 26.11], [-6.42, 1.44, 26.73], [-4.33, 4.56, 7.57], [-2.16, 3.35, 8.88], [-4.33, 1.6, 9.85], [-2.16, 4.98, 11.21], [-4.33, 6.59, 12.24], [-2.17, 1.49, 13.43], [-4.33, 4.78, 14.48], [-2.17, 3.3, 15.68], [-4.33, 1.81, 16.88], [-2.17, 5.11, 17.93], [-4.33, 0.0, 19.13], [-2.17, 1.49, 20.33], [-4.33, 4.78, 21.38], [-2.18, 3.29, 22.51], [-4.22, 2.0, 24.0], [-1.91, 5.24, 24.4], [-4.24, 3.35, 26.72], [-2.94, 5.97, 27.29], [-17.33, 4.56, 7.57], [-15.16, 3.35, 8.88], [-17.33, 1.6, 9.85], [-15.16, 4.98, 11.21], [-17.33, 6.59, 12.24], [-15.17, 1.49, 13.43], [0.0, 4.78, 14.48], [-15.17, 3.3, 15.68], [0.0, 1.81, 16.88], [-15.17, 5.11, 17.93], [0.0, 0.0, 19.13], [-15.17, 1.49, 20.33], [0.0, 4.78, 21.38], [-15.15, 3.28, 22.48], [-17.28, 2.16, 23.89], [-14.49, 3.92, 26.1], [-0.23, 3.94, 26.29], [-16.48, 0.21, 26.39], [-7.87, 1.82, 48.43], [-3.02, 4.51, 47.87], [-3.58, 6.56, 47.47], [-1.38, 0.0, 47.41], [-6.77, 2.12, 47.33], [-0.92, 4.51, 47.25], [-5.46, 1.11, 47.51], [-0.18, 2.4, 46.98], [-7.49, 1.5, 45.94], [-2.78, 1.74, 46.43], [-6.74, 5.93, 46.42], [-1.21, 1.27, 46.42], [-6.26, 3.63, 46.9], [-4.01, 3.49, 46.3], [-4.58, 5.63, 45.91], [-2.05, 4.11, 45.28], [-0.71, 0.72, 44.97], [-6.87, 5.45, 44.41], [-7.44, 3.15, 44.21], [-4.9, 3.42, 44.06], [-1.66, 4.27, 43.73], [-4.71, 5.62, 43.75], [-0.2, 4.91, 43.48], [-3.81, 1.04, 43.63], [-2.71, 5.25, 42.97], [-6.33, 1.57, 43.08], [-1.75, 0.7, 42.99], [-4.82, 2.15, 43.01], [-1.55, 2.91, 42.81], [-7.72, 6.43, 42.67], [-8.25, 4.18, 42.44], [-5.71, 5.82, 41.86], [-4.37, 2.5, 41.51], [-1.87, 0.88, 40.89], [-2.37, 3.16, 40.68], [-17.18, 2.91, 40.52], [-5.3, 5.44, 40.35], [-8.38, 3.99, 40.32], [-3.81, 4.82, 40.19], [-7.45, 1.98, 40.2], [-6.3, 4.38, 39.68], [-1.28, 4.84, 39.69], [-5.38, 2.36, 39.56], [-17.13, 4.22, 39.53], [-5.25, 0.15, 39.36], [-2.72, 6.5, 39.2], [-3.23, 2.18, 38.99], [-0.73, 0.57, 38.37], [-8.04, 0.54, 38.02], [-5.51, 2.18, 37.44], [-6.04, 6.52, 37.21], [-3.55, 0.15, 37.07], [-0.28, 0.92, 36.86], [-3.34, 2.37, 36.88], [-7.44, 4.78, 36.75], [-2.41, 4.38, 36.75], [-1.31, 1.98, 36.18], [-4.95, 4.88, 36.19], [-0.37, 3.99, 36.06], [-3.44, 5.44, 36.08], [-0.17, 6.21, 35.87], [-6.34, 3.13, 35.73], [-6.87, 0.88, 35.5], [-4.34, 2.52, 34.92], [-2.99, 5.8, 34.57], [-0.49, 4.18, 33.95], [-0.99, 6.46, 33.74], [-7.13, 2.91, 33.58], [-3.9, 2.17, 33.41], [-7.01, 0.68, 33.38], [-2.4, 1.57, 33.26], [-6.01, 5.28, 33.26], [-4.92, 1.08, 32.79], [-17.25, 1.46, 32.6], [-3.97, 5.71, 32.61], [-7.06, 4.24, 32.61], [-3.82, 3.48, 32.41], [-1.32, 3.22, 32.2], [-1.79, 5.51, 32.0], [-8.1, 0.7, 31.48], [-6.73, 3.98, 31.06], [-4.05, 5.62, 30.45], [-4.7, 3.35, 30.23], [-2.14, 3.48, 30.07], [-7.5, 1.08, 30.03], [-1.9, 5.69, 29.91], [-5.96, 1.58, 30.13], [-1.13, 1.14, 29.44], [-17.14, 5.32, 29.28], [-3.71, 1.89, 28.86], [-7.71, 4.24, 29.06], [-2.12, 2.32, 28.87], [-7.3, 6.3, 29.19], [-5.14, 6.55, 28.85], [-5.56, 4.3, 28.5], [-1.8, 2.95, 27.44], [-16.54, 5.12, 48.43], [-11.69, 1.21, 47.87], [-12.24, 3.26, 47.47], [-10.05, 3.3, 47.41], [-15.44, 5.42, 47.33], [-9.58, 1.21, 47.25], [-14.13, 4.41, 47.51], [-8.85, 5.7, 46.98], [-16.16, 4.8, 45.94], [-11.44, 5.04, 46.43], [-15.41, 2.63, 46.42], [-9.87, 4.56, 46.42], [-14.93, 0.33, 46.9], [-12.68, 0.2, 46.3], [-13.25, 2.33, 45.91], [-10.72, 0.81, 45.28], [-9.38, 4.02, 44.97], [-15.53, 2.16, 44.41], [-16.1, 6.45, 44.21], [-13.57, 0.12, 44.06], [-10.33, 0.97, 43.73], [-13.37, 2.33, 43.75], [-8.87, 1.62, 43.48], [-12.48, 4.33, 43.63], [-11.38, 1.95, 42.97], [-14.99, 4.87, 43.08], [-10.41, 3.99, 42.99], [-13.48, 5.44, 43.01], [-10.21, 6.21, 42.81], [-16.38, 3.13, 42.67], [-16.91, 0.88, 42.44], [-14.38, 2.52, 41.86], [-13.03, 5.8, 41.51], [-10.53, 4.18, 40.89], [-11.03, 6.46, 40.68], [-8.51, 6.2, 40.52], [-13.96, 2.14, 40.35], [-17.05, 0.7, 40.32], [-12.47, 1.52, 40.19], [-16.12, 5.28, 40.2], [-14.97, 1.08, 39.68], [-9.95, 1.55, 39.69], [-14.05, 5.66, 39.56], [-8.46, 0.92, 39.53], [-13.92, 3.45, 39.36], [-11.39, 3.2, 39.2], [-11.89, 5.48, 38.99], [-9.4, 3.87, 38.37], [-16.71, 3.84, 38.02], [-14.18, 5.48, 37.44], [-14.71, 3.22, 37.21], [-12.22, 3.45, 37.07], [-8.94, 4.22, 36.86], [-12.01, 5.66, 36.88], [-16.1, 1.48, 36.75], [-11.08, 1.08, 36.75], [-9.97, 5.28, 36.18], [-13.61, 1.58, 36.19], [-9.04, 0.7, 36.06], [-12.11, 2.15, 36.08], [-8.84, 2.91, 35.87], [-15.0, 6.43, 35.73], [-15.54, 4.18, 35.5], [-13.0, 5.82, 34.92], [-11.65, 2.5, 34.57], [-9.16, 0.88, 33.95], [-9.66, 3.16, 33.74], [-15.8, 6.2, 33.58], [-12.58, 5.43, 33.41], [-15.65, 3.99, 33.37], [-11.08, 4.83, 33.29], [-14.74, 1.97, 33.23], [-13.58, 4.34, 32.76], [-8.53, 4.88, 32.86], [-12.66, 2.34, 32.6], [-15.73, 0.89, 32.54], [-12.51, 0.12, 32.37], [-9.99, 6.46, 32.23], [-10.53, 2.13, 32.05], [-16.63, 3.86, 31.4], [-15.26, 0.54, 31.03], [-12.71, 2.21, 30.4], [-13.21, 6.51, 30.13], [-10.81, 0.14, 29.99], [-16.13, 4.23, 29.91], [-10.52, 2.35, 29.99], [-14.59, 4.78, 29.84], [-9.78, 4.4, 30.24], [-8.46, 2.16, 29.3], [-12.08, 4.83, 28.88], [-16.26, 0.78, 29.07], [-10.54, 5.35, 29.14], [-15.98, 2.91, 28.95], [-13.66, 3.11, 28.73], [-14.1, 0.88, 28.42], [-9.5, 5.33, 27.91]], "relaxed_positions_A": [[-12.99, 4.56, 7.57], [-10.83, 3.35, 8.88], [-13.0, 1.6, 9.85], [-10.83, 4.98, 11.21], [-13.0, 6.59, 12.24], [-10.83, 1.49, 13.43], [-13.0, 4.78, 14.48], [-10.83, 3.3, 15.68], [-13.0, 1.81, 16.88], [-10.83, 5.11, 17.93], [-13.0, 0.0, 19.13], [-10.83, 1.49, 20.33], [-13.0, 4.78, 21.38], [-10.87, 3.31, 22.67], [-13.12, 1.63, 23.7], [-11.2, 5.24, 24.91], [-13.51, 0.18, 26.35], [-11.26, 1.99, 27.19], [-8.66, 4.56, 7.57], [-6.49, 3.35, 8.88], [-8.66, 1.6, 9.85], [-6.5, 4.98, 11.21], [-8.66, 6.59, 12.24], [-6.5, 1.49, 13.43], [-8.67, 4.78, 14.48], [-6.5, 3.3, 15.68], [-8.67, 1.81, 16.88], [-6.5, 5.11, 17.93], [-8.67, 0.0, 19.13], [-6.5, 1.49, 20.33], [-8.67, 4.78, 21.38], [-6.49, 3.28, 22.7], [-8.77, 1.71, 23.76], [-6.75, 4.74, 25.22], [-8.89, 6.52, 26.11], [-6.41, 1.42, 26.76], [-4.33, 4.56, 7.57], [-2.16, 3.35, 8.88], [-4.33, 1.6, 9.85], [-2.16, 4.98, 11.21], [-4.33, 6.59, 12.24], [-2.17, 1.49, 13.43], [-4.33, 4.78, 14.48], [-2.17, 3.3, 15.68], [-4.33, 1.81, 16.88], [-2.17, 5.11, 17.93], [-4.33, 0.0, 19.13], [-2.17, 1.49, 20.33], [-4.33, 4.78, 21.38], [-2.19, 3.29, 22.5], [-4.23, 2.0, 24.02], [-1.91, 5.24, 24.39], [-4.25, 3.35, 26.75], [-2.93, 5.95, 27.32], [-17.33, 4.56, 7.57], [-15.16, 3.35, 8.88], [-17.33, 1.6, 9.85], [-15.16, 4.98, 11.21], [-17.33, 6.59, 12.24], [-15.17, 1.49, 13.43], [0.0, 4.78, 14.48], [-15.17, 3.3, 15.68], [0.0, 1.81, 16.88], [-15.17, 5.11, 17.93], [0.0, 0.0, 19.13], [-15.17, 1.49, 20.33], [0.0, 4.78, 21.38], [-15.15, 3.28, 22.47], [-17.28, 2.16, 23.89], [-14.5, 3.91, 26.15], [-0.25, 3.95, 26.29], [-16.49, 0.22, 26.41], [-7.87, 1.82, 48.38], [-3.02, 4.51, 47.82], [-3.57, 6.56, 47.42], [-1.38, 0.0, 47.36], [-6.76, 2.12, 47.28], [-0.91, 4.51, 47.2], [-5.46, 1.11, 47.46], [-0.18, 2.4, 46.93], [-7.49, 1.5, 45.89], [-2.77, 1.74, 46.39], [-6.74, 5.93, 46.37], [-1.2, 1.27, 46.37], [-6.26, 3.63, 46.85], [-4.01, 3.5, 46.26], [-4.58, 5.63, 45.86], [-2.05, 4.11, 45.23], [-0.71, 0.72, 44.92], [-6.86, 5.45, 44.36], [-7.43, 3.15, 44.16], [-4.9, 3.42, 44.02], [-1.66, 4.27, 43.68], [-4.7, 5.62, 43.71], [-0.2, 4.92, 43.43], [-3.81, 1.04, 43.59], [-2.71, 5.25, 42.93], [-6.32, 1.57, 43.04], [-1.74, 0.7, 42.95], [-4.81, 2.15, 42.97], [-1.54, 2.91, 42.76], [-7.71, 6.43, 42.62], [-8.24, 4.18, 42.39], [-5.71, 5.82, 41.81], [-4.36, 2.5, 41.46], [-1.86, 0.88, 40.84], [-2.36, 3.16, 40.63], [-17.17, 2.91, 40.47], [-5.29, 5.44, 40.3], [-8.37, 4.0, 40.27], [-3.8, 4.82, 40.15], [-7.45, 1.98, 40.16], [-6.3, 4.38, 39.63], [-1.28, 4.84, 39.64], [-5.38, 2.36, 39.51], [-17.12, 4.22, 39.48], [-5.25, 0.16, 39.31], [-2.72, 6.5, 39.15], [-3.22, 2.18, 38.94], [-0.72, 0.57, 38.32], [-8.04, 0.54, 37.97], [-5.5, 2.18, 37.39], [-6.04, 6.52, 37.16], [-3.55, 0.15, 37.03], [-0.27, 0.92, 36.82], [-3.34, 2.37, 36.84], [-7.43, 4.78, 36.7], [-2.41, 4.38, 36.71], [-1.3, 1.98, 36.14], [-4.94, 4.88, 36.14], [-0.37, 4.0, 36.01], [-3.43, 5.44, 36.03], [-0.17, 6.21, 35.82], [-6.33, 3.14, 35.69], [-6.86, 0.88, 35.46], [-4.33, 2.52, 34.88], [-2.98, 5.8, 34.52], [-0.48, 4.18, 33.91], [-0.98, 6.46, 33.69], [-7.13, 2.91, 33.53], [-3.9, 2.16, 33.36], [-7.0, 0.7, 33.35], [-2.38, 1.58, 33.22], [-6.01, 5.3, 33.2], [-4.91, 1.06, 32.77], [-17.25, 1.46, 32.57], [-3.97, 5.69, 32.58], [-7.07, 4.25, 32.57], [-3.84, 3.48, 32.37], [-1.3, 3.23, 32.19], [-1.8, 5.5, 31.99], [-8.09, 0.7, 31.47], [-6.73, 3.97, 31.02], [-4.03, 5.61, 30.44], [-4.71, 3.36, 30.22], [-2.1, 3.49, 30.07], [-7.49, 1.08, 30.03], [-1.88, 5.69, 29.92], [-5.95, 1.58, 30.11], [-1.12, 1.13, 29.44], [-17.13, 5.35, 29.3], [-3.7, 1.89, 28.9], [-7.7, 4.24, 29.05], [-2.11, 2.32, 28.89], [-7.27, 6.29, 29.21], [-5.12, 6.54, 28.87], [-5.56, 4.31, 28.52], [-1.8, 2.92, 27.44], [-16.53, 5.12, 48.38], [-11.68, 1.21, 47.82], [-12.24, 3.26, 47.42], [-10.04, 3.3, 47.36], [-15.43, 5.42, 47.28], [-9.58, 1.21, 47.2], [-14.12, 4.41, 47.46], [-8.84, 5.7, 46.93], [-16.15, 4.8, 45.89], [-11.44, 5.04, 46.39], [-15.4, 2.63, 46.37], [-9.87, 4.56, 46.37], [-14.92, 0.33, 46.85], [-12.68, 0.2, 46.26], [-13.25, 2.33, 45.86], [-10.71, 0.81, 45.23], [-9.37, 4.02, 44.92], [-15.53, 2.16, 44.36], [-16.1, 6.45, 44.16], [-13.56, 0.12, 44.02], [-10.32, 0.97, 43.68], [-13.37, 2.33, 43.71], [-8.87, 1.62, 43.43], [-12.47, 4.34, 43.59], [-11.37, 1.95, 42.93], [-14.99, 4.87, 43.04], [-10.41, 4.0, 42.95], [-13.48, 5.44, 42.97], [-10.21, 6.21, 42.76], [-16.38, 3.14, 42.62], [-16.91, 0.88, 42.39], [-14.38, 2.52, 41.81], [-13.03, 5.8, 41.46], [-10.53, 4.18, 40.84], [-11.03, 6.46, 40.63], [-8.51, 6.21, 40.47], [-13.96, 2.15, 40.3], [-17.04, 0.7, 40.27], [-12.47, 1.52, 40.15], [-16.11, 5.28, 40.16], [-14.96, 1.08, 39.63], [-9.95, 1.55, 39.64], [-14.04, 5.66, 39.51], [-8.46, 0.92, 39.48], [-13.91, 3.45, 39.31], [-11.39, 3.2, 39.15], [-11.89, 5.48, 38.94], [-9.39, 3.87, 38.32], [-16.7, 3.84, 37.97], [-14.17, 5.48, 37.39], [-14.71, 3.22, 37.16], [-12.21, 3.45, 37.03], [-8.94, 4.22, 36.82], [-12.0, 5.67, 36.84], [-16.1, 1.48, 36.7], [-11.07, 1.08, 36.71], [-9.97, 5.28, 36.14], [-13.61, 1.58, 36.14], [-9.03, 0.7, 36.01], [-12.1, 2.15, 36.03], [-8.83, 2.91, 35.82], [-15.0, 6.43, 35.69], [-15.53, 4.18, 35.46], [-13.0, 5.82, 34.88], [-11.65, 2.5, 34.52], [-9.15, 0.88, 33.91], [-9.65, 3.16, 33.69], [-15.79, 6.21, 33.53], [-12.57, 5.42, 33.37], [-15.64, 4.0, 33.35], [-11.06, 4.84, 33.24], [-14.74, 1.99, 33.19], [-13.58, 4.32, 32.74], [-8.54, 4.87, 32.82], [-12.65, 2.33, 32.57], [-15.72, 0.9, 32.5], [-12.52, 0.12, 32.34], [-9.98, 6.47, 32.22], [-10.53, 2.13, 32.05], [-16.63, 3.87, 31.41], [-15.24, 0.55, 31.0], [-12.69, 2.21, 30.39], [-13.21, 6.53, 30.12], [-10.8, 0.14, 30.01], [-16.11, 4.24, 29.92], [-10.52, 2.34, 30.0], [-14.57, 4.79, 29.84], [-9.79, 4.36, 30.2], [-8.46, 2.16, 29.3], [-12.1, 4.86, 28.89], [-16.24, 0.79, 29.07], [-10.54, 5.35, 29.14], [-15.96, 2.91, 28.99], [-13.66, 3.12, 28.76], [-14.11, 0.91, 28.45], [-9.49, 5.35, 27.91]], "largest_force_eV_per_A": 0.038}, "notes_on_the_results": {"warnings": ["The joined cell has rearranged, moving an atom of Ca in CaBr₂ by 3.3 Å, and another search could end elsewhere."]}, "run_times": ["structure search with the learned potential PET-MAD and D3 (264 atoms): 1,156 s on 16 vCPUs (AMD EPYC).", "r²SCAN+rVV10 potentials and edges of a bulk crystal in our DFT code (6 atoms): 4 s on 16 vCPUs (AMD EPYC).", "HSE06 band edges of a bulk crystal in our DFT code (6 atoms): 7 s on 16 vCPUs (AMD EPYC).", "r²SCAN+rVV10 potentials and edges of a bulk crystal in our DFT code (32 atoms): 26 s on 16 vCPUs (AMD EPYC).", "HSE06 band edges of a bulk crystal in our DFT code (32 atoms): 62 s on 60 vCPUs (AMD EPYC).", "r²SCAN+rVV10 relaxation of a slab in our DFT code (264 atoms): 4,142 s on 60 vCPUs (Intel Xeon).", "r²SCAN+rVV10 single point of a slab in our DFT code (264 atoms): 922 s on 60 vCPUs (Intel Xeon).", "r²SCAN+rVV10 relaxation of a slab in our DFT code (72 atoms): 75 s on 16 vCPUs (Intel Xeon).", "r²SCAN+rVV10 single point of a slab in our DFT code (72 atoms): 51 s on 16 vCPUs (Intel Xeon).", "r²SCAN+rVV10 relaxation of a slab in our DFT code (192 atoms): 4,245 s on 16 vCPUs (Intel Xeon).", "r²SCAN+rVV10 single point of a slab in our DFT code (192 atoms): 1,097 s on 16 vCPUs (Intel Xeon)."]}